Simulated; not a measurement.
{"material": "P4₂/nmc HfO₂(001) on Fm-3m SrTe(100)", "family": "junctions of semiconductors and insulators", "design": {"substrate": "SrTe", "film": "HfO2 P4_2/nmc", "fit": 1}, "method": "One abrupt interface between two stoichiometric slabs in vacuum, at 0 K, with the film strained to the substrate. Indices are on the axes of each space group's standard setting. Each crystal was relaxed beforehand in r²SCAN+rVV10 in VASP. The learned potential PET-MAD ranked its faces and endings, and with D3 chose the arrangement, and but for magnetic metals and some other magnets set the film's thinning and inner displacements and each slab's far face, which DFT holds as they are. r²SCAN+rVV10 in our DFT code (PAW, 480 eV, dipole correction) relaxed up to 6 Å on each side of the interface, and the same atoms of each slab alone, for up to three pairs of endings. The values are those of the pair with the highest work of separation less the cost of its two cuts, which is the potential's less what the bare slabs gain in DFT. Band edges are those of the unstrained bulk crystals in HSE06, plus any spin–orbit shift from r²SCAN in VASP, lined up by the atoms' potentials in each slab's middle, and followed to the interface along any field there.", "check_against_measurements": {"summary": "The valence offsets were compared with published measurements on 103 pairs, whatever face was measured, and the conduction offsets on 40, many of them derived from measured gaps. They were 0.91 and 0.93 eV off (root mean square). Half of the valence offsets were within 0.38 eV, but 19 missed by over 1 eV, and the worst by 3.9 eV. Sorted afterwards, those with a face that is said to be made neutral by a partly filled plane, or with a warning of a field, did no better than predicting no change, and those with a gap of over 6 eV were about 1.2 eV off. The work and the dipole are unchecked. About a fifth of the library was added after this comparison: most of its magnets, ordered alloys and semimetals, every crystal of over 24 atoms, and those with Pr, Nd or a noble gas.", "properties": {"valence offset": {"bar": "missed, with a mean error in a change of 0.92 eV, against a bar of 0.35 and 1.76 for predicting no change", "least_change_taken_as_resolved": "0.95 eV"}, "conduction offset": {"bar": "missed, with a mean error in a change of 0.70 eV, against a bar of 0.35 and 1.42 for predicting no change", "least_change_taken_as_resolved": "0.95 eV"}}}, "known_limit": "Our DFT code often warns that a k-mesh, which is shifted off Γ, lacks the crystal's symmetry. For 107 bulk crystals with that warning, the HSE06 gaps were within 0.1 eV of VASP's. Its effect on the slabs is untested.", "warnings": ["Nothing tests how far the two crystals would react in time, or whether this interface could be grown. Other faces, endings or oxygen contents can give very different values."], "substrate": {"formula": "SrTe", "space_group": "Fm-3m", "lattice_lengths_A": [6.679, 6.679, 6.679], "face": "(100)", "cells_in_the_ending": 1, "outer_planes_before_relaxing": "SrTe, SrTe at 3.3 Å", "on_the_relaxed_bare_face": "each element's outermost atom lies at a depth of 0.0 Å for Te and 0.1 Å for Sr", "hse06_gap_eV": 2.2, "r2scan_rvv10_gap_without_spin_orbit_coupling_eV": 2.1, "spin_orbit_coupling_included": true, "bare_ionisation_energy_eV": 4.62, "bare_electron_affinity_eV": 2.42}, "film": {"formula": "HfO2", "space_group": "P4_2/nmc", "lattice_lengths_A": [3.564, 3.564, 5.152], "face": "(001)", "cells_in_the_ending": 1, "outer_planes_before_relaxing": "O, Hf at 1.0 Å, O at 2.1 Å, O at 2.6 Å", "on_the_relaxed_bare_face": "each element's outermost atom lies at a depth of 0.0 Å for O and 0.9 Å for Hf", "note": "The lattice lengths are the unstrained crystal's, and the bare levels the strained film's.", "hse06_gap_eV": 6.3, "r2scan_rvv10_gap_without_spin_orbit_coupling_eV": 5.16, "spin_orbit_coupling_included": true, "bare_ionisation_energy_eV": 9.08, "bare_electron_affinity_eV": 2.78}, "fit": "9 cells of HfO₂(001) on 5 of SrTe(100), with [010] along [01-3], in 111.5 Å² and 249 atoms; the film is strained by −1.2% and −1.2% in the plane and +0.8% along its normal", "values": {"valence_offset_eV": -3.85, "conduction_offset_eV": 0.26, "work_of_separation_J_per_m2": 0.58, "shortest_distance_across_A": 2.52, "interface_dipole_eV": 0.62, "alignment": "straddling (type I), with the lower conduction edge in SrTe and the higher valence edge in SrTe"}, "standard_errors": {}, "definitions": {"valence_offset_eV": "The film's valence edge less the substrate's.", "conduction_offset_eV": "The film's conduction edge less the substrate's.", "work_of_separation_J_per_m2": "The energy to part the interface into two relaxed slabs, with the film still strained.", "shortest_distance_across_A": "The shortest distance between an atom of the substrate and one of the film.", "interface_dipole_eV": "How far joining raises the film's levels against the substrate's, from where a common vacuum level puts them."}, "search": ["the learned potential PET-MAD, with D3's dispersion, relaxed 32 placings, and has a work of separation of 0.64 J/m² for this one", "SrTe ends, before relaxing and in one cell of its face, in SrTe, SrTe at 3.3 Å", "HfO₂ ends, before relaxing and in one cell of its face, in O, Hf at 1.0 Å, O at 2.1 Å, O at 2.6 Å"], "other_endings": [], "bonding": "shortest distance across 2.52 Å (O–Sr, the film's atom first); contacts within 1.17 times their covalent radii and 0.7 Å of both atoms' shortest: O–Sr 5.4 per nm² at 2.52–2.77 Å, Hf–Te 2.7 per nm² at 3.03–3.14 Å", "structure": {"cell_A": [[4.723, 9.446, 0.0], [-9.446, 4.723, 0.0], [0.0, 0.0, 50.4]], "symbols": "Sr Te Sr Te Sr Te Sr Te Sr Te Sr Te Sr Te Sr Te Sr Te Sr Te Sr Te Sr Te Sr Te Sr Te Sr Te Sr Te Sr Te Sr Te Sr Te Sr Te Sr Te Sr Te Sr Te Sr Te Sr Te Sr Te Sr Te Sr Te Sr Te Sr Te O Hf O O Hf O O Hf O O Hf O O Hf O O Hf O O Hf O O Hf O O Hf O O Hf O O Hf O O Hf O O Hf O O Hf O O Hf O O Hf O O Hf O O Hf O O Hf O O Hf O O Hf O O Hf O O Hf O O Hf O O Hf O O Hf O O Hf O O Hf O O Hf O O Hf O O Hf O O Hf O O Hf O O Hf O O Hf O O Hf O O Hf O O Hf O O Hf O O Hf O O Hf O O Hf O O Hf O O Hf O O Hf O O Hf O O Hf O O Hf O O Hf O O Hf O O Hf O O Hf O O Hf O O Hf O O Hf O O Hf O O Hf O O Hf O O Hf O O Hf O O Hf O O Hf O O Hf O", "substrate_atoms": 60, "positions_from_the_learned_potential_A": [[-2.36, 7.09, 6.86], [-4.72, 4.73, 6.73], [-4.72, 4.73, 10.08], [-2.36, 7.09, 10.12], [-2.36, 7.08, 13.43], [-4.72, 4.72, 13.43], [-4.72, 4.72, 16.77], [-2.36, 7.08, 16.77], [-2.33, 7.06, 20.06], [-4.75, 4.71, 20.01], [-4.78, 4.81, 23.34], [-2.33, 6.96, 23.23], [-2.36, 11.81, 6.86], [-4.72, 9.45, 6.73], [-4.72, 9.45, 10.08], [-2.36, 11.81, 10.12], [-2.36, 11.81, 13.43], [-4.72, 9.45, 13.43], [-4.72, 9.45, 16.77], [-2.36, 11.81, 16.77], [-2.37, 11.8, 20.1], [-4.7, 9.45, 20.02], [-4.7, 9.34, 23.38], [-2.37, 11.79, 23.36], [-7.08, 7.09, 6.86], [-9.44, 4.73, 6.73], [-9.44, 4.73, 10.08], [-7.08, 7.09, 10.12], [-7.08, 7.08, 13.43], [-9.45, 4.72, 13.43], [0.0, 0.0, 16.77], [-7.08, 7.08, 16.77], [-7.12, 7.1, 20.06], [4.69, 9.44, 20.14], [-9.36, 4.7, 23.65], [-7.13, 7.2, 23.23], [2.37, 7.09, 6.86], [0.0, 4.73, 6.73], [0.01, 4.73, 10.08], [2.36, 7.09, 10.12], [2.36, 7.08, 13.43], [0.0, 4.72, 13.43], [0.0, 4.72, 16.77], [2.36, 7.08, 16.77], [2.36, 7.06, 20.19], [-0.01, 4.72, 20.05], [-0.03, 4.72, 23.57], [2.47, 6.99, 23.52], [-2.36, 2.36, 6.86], [0.0, 9.45, 6.73], [0.01, 9.45, 10.08], [-2.36, 2.37, 10.12], [-2.36, 2.36, 13.43], [0.0, 9.45, 13.43], [0.0, 9.45, 16.77], [-2.36, 2.36, 16.77], [-2.37, 2.38, 20.18], [0.02, 9.45, 20.14], [-0.04, 9.46, 23.66], [-2.5, 2.45, 23.51], [-4.75, 7.12, 43.67], [-3.96, 8.69, 42.7], [-5.53, 9.48, 41.75], [-4.74, 7.11, 41.04], [-6.33, 7.88, 40.05], [-5.53, 9.45, 39.03], [-4.74, 7.09, 38.45], [-3.96, 8.67, 37.42], [-5.53, 9.45, 36.38], [-4.74, 7.09, 35.88], [-6.32, 7.88, 34.83], [-5.53, 9.45, 33.78], [-4.74, 7.09, 33.28], [-3.96, 8.67, 32.23], [-5.45, 9.59, 31.22], [-4.6, 7.21, 30.55], [-6.25, 7.86, 29.55], [-5.22, 9.42, 28.66], [-4.78, 7.06, 27.81], [-3.9, 8.74, 27.08], [-5.26, 9.51, 25.81], [-3.18, 10.27, 43.67], [-2.38, 11.84, 42.7], [-3.95, 12.63, 41.75], [-3.17, 10.26, 41.04], [-4.75, 11.03, 40.05], [-3.95, 12.6, 39.03], [-3.16, 10.24, 38.45], [-2.38, 11.81, 37.42], [-3.96, 12.6, 36.38], [-3.17, 10.24, 35.88], [-4.74, 11.03, 34.83], [-3.95, 12.6, 33.78], [-3.17, 10.24, 33.28], [-2.38, 11.81, 32.23], [-3.98, 12.63, 31.17], [-3.04, 10.4, 30.54], [-4.76, 11.02, 29.72], [-4.4, 12.65, 28.62], [-2.97, 10.43, 27.72], [-2.43, 11.8, 26.42], [-4.2, 12.77, 25.88], [-6.32, 3.97, 43.67], [-5.53, 5.54, 42.7], [-7.1, 6.33, 41.75], [-6.32, 3.97, 41.04], [-7.9, 4.74, 40.05], [-7.1, 6.3, 39.03], [-6.31, 3.94, 38.45], [-5.53, 5.52, 37.42], [-7.1, 6.3, 36.38], [-6.32, 3.94, 35.88], [-7.89, 4.73, 34.83], [-7.1, 6.3, 33.78], [-6.32, 3.94, 33.28], [-5.53, 5.52, 32.23], [-6.95, 6.56, 31.24], [-6.4, 4.01, 30.6], [-7.99, 4.62, 29.49], [-7.12, 6.27, 28.63], [-6.64, 3.74, 27.75], [-5.72, 5.44, 27.03], [-7.35, 5.99, 26.05], [-1.6, 5.54, 43.67], [-0.81, 7.11, 42.7], [-2.38, 7.9, 41.75], [-1.59, 5.54, 41.04], [-3.18, 6.31, 40.05], [-2.38, 7.88, 39.03], [-1.59, 5.51, 38.45], [-0.81, 7.09, 37.42], [-2.38, 7.88, 36.38], [-1.59, 5.52, 35.88], [-3.17, 6.3, 34.83], [-2.38, 7.88, 33.78], [-1.59, 5.52, 33.28], [-0.81, 7.09, 32.23], [-2.23, 8.13, 31.25], [-1.69, 5.59, 30.57], [-3.29, 6.17, 29.44], [-2.42, 7.86, 28.63], [-2.07, 5.43, 27.57], [-0.95, 7.01, 26.97], [-2.3, 8.16, 26.05], [-0.03, 8.69, 43.67], [0.77, 10.26, 42.7], [-0.81, 11.05, 41.75], [-0.02, 8.69, 41.04], [-1.6, 9.46, 40.05], [-0.8, 11.03, 39.03], [-0.01, 8.66, 38.45], [0.77, 10.24, 37.42], [-0.81, 11.03, 36.38], [-0.02, 8.67, 35.88], [-1.59, 9.45, 34.83], [-0.81, 11.03, 33.78], [-0.02, 8.67, 33.28], [0.77, 10.24, 32.23], [-0.73, 11.14, 31.22], [0.13, 8.76, 30.6], [-1.53, 9.42, 29.61], [-0.47, 10.94, 28.69], [-0.02, 8.57, 27.9], [0.81, 10.25, 27.12], [-0.65, 10.86, 25.91], [-3.18, 2.39, 43.67], [-2.38, 3.97, 42.7], [-3.95, 4.76, 41.75], [-3.17, 2.39, 41.04], [-4.75, 3.16, 40.05], [-3.95, 4.73, 39.03], [-3.16, 2.37, 38.45], [-2.38, 3.94, 37.42], [-3.96, 4.73, 36.38], [-3.17, 2.37, 35.88], [-4.74, 3.15, 34.83], [-3.95, 4.73, 33.78], [-3.17, 2.37, 33.28], [-2.38, 3.94, 32.23], [-3.99, 4.76, 31.16], [-3.05, 2.55, 30.51], [-4.79, 3.14, 29.72], [-4.36, 4.71, 28.57], [-2.87, 2.46, 27.68], [-2.49, 3.87, 26.39], [-4.33, 4.66, 25.78], [1.55, 3.97, 43.67], [2.34, 5.54, 42.7], [0.77, 6.33, 41.75], [1.55, 3.97, 41.04], [-0.03, 4.74, 40.05], [0.77, 6.3, 39.03], [1.56, 3.94, 38.45], [2.34, 5.52, 37.42], [0.77, 6.3, 36.38], [1.56, 3.94, 35.88], [-0.02, 4.73, 34.83], [0.77, 6.3, 33.78], [1.56, 3.94, 33.28], [2.34, 5.52, 32.23], [0.74, 6.32, 31.16], [1.7, 4.11, 30.51], [-0.05, 4.72, 29.76], [0.36, 6.24, 28.56], [1.94, 3.99, 27.55], [2.34, 5.55, 26.4], [0.45, 6.09, 25.84], [3.12, 7.12, 43.67], [3.92, 8.69, 42.7], [2.34, 9.48, 41.75], [3.13, 7.11, 41.04], [1.54, 7.88, 40.05], [2.35, 9.45, 39.03], [3.14, 7.09, 38.45], [3.92, 8.67, 37.42], [2.34, 9.45, 36.38], [3.13, 7.09, 35.88], [1.55, 7.88, 34.83], [2.34, 9.45, 33.78], [3.13, 7.09, 33.28], [3.92, 8.67, 32.23], [2.5, 9.74, 31.25], [3.04, 7.16, 30.58], [1.42, 7.71, 29.46], [2.3, 9.42, 28.66], [2.75, 6.96, 27.7], [3.75, 8.64, 27.06], [2.25, 9.42, 25.97], [-0.03, 0.82, 43.67], [0.77, 2.39, 42.7], [-0.81, 3.18, 41.75], [-0.02, 0.82, 41.04], [-1.6, 1.59, 40.05], [-0.8, 3.16, 39.03], [-0.01, 0.79, 38.45], [0.77, 2.37, 37.42], [-0.81, 3.16, 36.38], [-0.02, 0.8, 35.88], [-1.59, 1.58, 34.83], [-0.81, 3.16, 33.78], [-0.02, 0.79, 33.28], [0.77, 2.37, 32.23], [-0.74, 3.27, 31.22], [0.13, 0.93, 30.59], [-1.52, 1.58, 29.58], [-0.46, 3.15, 28.65], [-0.13, 0.83, 27.89], [0.77, 2.44, 27.01], [-0.58, 3.38, 25.87]], "relaxed_positions_A": [[-2.36, 7.09, 6.86], [-4.72, 4.73, 6.73], [-4.72, 4.73, 10.08], [-2.36, 7.09, 10.12], [-2.36, 7.08, 13.43], [-4.72, 4.72, 13.43], [-4.72, 4.72, 16.77], [-2.36, 7.08, 16.77], [-2.34, 7.07, 20.05], [-4.76, 4.72, 20.04], [-4.79, 4.81, 23.32], [-2.34, 6.94, 23.27], [-2.36, 11.81, 6.86], [-4.72, 9.45, 6.73], [-4.72, 9.45, 10.08], [-2.36, 11.81, 10.12], [-2.36, 11.81, 13.43], [-4.72, 9.45, 13.43], [-4.72, 9.45, 16.77], [-2.36, 11.81, 16.77], [-2.37, 11.8, 20.06], [-4.7, 9.45, 20.05], [-4.68, 9.36, 23.35], [-2.37, 11.8, 23.39], [-7.08, 7.09, 6.86], [-9.44, 4.73, 6.73], [-9.44, 4.73, 10.08], [-7.08, 7.09, 10.12], [-7.08, 7.08, 13.43], [-9.45, 4.72, 13.43], [0.0, 0.0, 16.77], [-7.08, 7.08, 16.77], [-7.11, 7.11, 20.04], [4.7, 9.44, 20.2], [-9.35, 4.72, 23.63], [-7.11, 7.23, 23.27], [2.37, 7.09, 6.86], [0.0, 4.73, 6.73], [0.01, 4.73, 10.08], [2.36, 7.09, 10.12], [2.36, 7.08, 13.43], [0.0, 4.72, 13.43], [0.0, 4.72, 16.77], [2.36, 7.08, 16.77], [2.36, 7.07, 20.15], [-0.01, 4.72, 20.1], [-0.03, 4.72, 23.54], [2.49, 6.99, 23.56], [-2.36, 2.36, 6.86], [0.0, 9.45, 6.73], [0.01, 9.45, 10.08], [-2.36, 2.37, 10.12], [-2.36, 2.36, 13.43], [0.0, 9.45, 13.43], [0.0, 9.45, 16.77], [-2.36, 2.36, 16.77], [-2.37, 2.38, 20.14], [0.02, 9.45, 20.21], [-0.06, 9.44, 23.65], [-2.53, 2.46, 23.55], [-4.74, 7.13, 43.66], [-3.94, 8.7, 42.69], [-5.52, 9.49, 41.74], [-4.73, 7.12, 41.03], [-6.31, 7.9, 40.04], [-5.51, 9.46, 39.02], [-4.72, 7.1, 38.44], [-3.94, 8.68, 37.41], [-5.52, 9.46, 36.36], [-4.73, 7.1, 35.86], [-6.3, 7.89, 34.82], [-5.52, 9.46, 33.77], [-4.73, 7.1, 33.27], [-3.94, 8.68, 32.22], [-5.44, 9.59, 31.23], [-4.6, 7.19, 30.56], [-6.24, 7.87, 29.53], [-5.2, 9.42, 28.67], [-4.78, 7.07, 27.81], [-3.88, 8.75, 27.08], [-5.22, 9.54, 25.82], [-3.16, 10.28, 43.66], [-2.37, 11.85, 42.69], [-3.94, 12.64, 41.74], [-3.16, 10.27, 41.03], [-4.74, 11.04, 40.04], [-3.94, 12.61, 39.02], [-3.15, 10.25, 38.44], [-2.37, 11.83, 37.41], [-3.94, 12.61, 36.36], [-3.15, 10.25, 35.86], [-4.73, 11.04, 34.82], [-3.94, 12.61, 33.77], [-3.15, 10.25, 33.27], [-2.37, 11.83, 32.22], [-3.98, 12.61, 31.18], [-3.02, 10.4, 30.55], [-4.74, 11.02, 29.72], [-4.42, 12.66, 28.64], [-2.98, 10.45, 27.75], [-2.44, 11.8, 26.42], [-4.21, 12.77, 25.9], [-6.31, 3.98, 43.66], [-5.52, 5.55, 42.69], [-7.09, 6.34, 41.74], [-6.3, 3.98, 41.03], [-7.89, 4.75, 40.04], [-7.09, 6.32, 39.02], [-6.3, 3.95, 38.44], [-5.52, 5.53, 37.41], [-7.09, 6.31, 36.36], [-6.3, 3.95, 35.86], [-7.88, 4.74, 34.82], [-7.09, 6.31, 33.77], [-6.3, 3.95, 33.27], [-5.52, 5.53, 32.22], [-6.95, 6.55, 31.24], [-6.42, 3.99, 30.61], [-7.99, 4.62, 29.47], [-7.13, 6.28, 28.64], [-6.64, 3.75, 27.75], [-5.72, 5.44, 27.02], [-7.37, 5.97, 26.07], [-1.59, 5.55, 43.66], [-0.79, 7.13, 42.69], [-2.37, 7.92, 41.74], [-1.58, 5.55, 41.03], [-3.17, 6.32, 40.04], [-2.36, 7.89, 39.02], [-1.57, 5.53, 38.44], [-0.79, 7.1, 37.41], [-2.37, 7.89, 36.36], [-1.58, 5.53, 35.86], [-3.15, 6.31, 34.82], [-2.37, 7.89, 33.77], [-1.58, 5.53, 33.27], [-0.79, 7.1, 32.22], [-2.23, 8.12, 31.25], [-1.71, 5.57, 30.58], [-3.28, 6.17, 29.41], [-2.42, 7.87, 28.65], [-2.09, 5.44, 27.56], [-0.94, 7.01, 26.97], [-2.27, 8.2, 26.07], [-0.01, 8.7, 43.66], [0.78, 10.27, 42.69], [-0.79, 11.06, 41.74], [-0.01, 8.7, 41.03], [-1.59, 9.47, 40.04], [-0.79, 11.04, 39.02], [0.0, 8.67, 38.44], [0.78, 10.25, 37.41], [-0.79, 11.04, 36.36], [-0.0, 8.68, 35.86], [-1.58, 9.46, 34.82], [-0.79, 11.04, 33.77], [-0.0, 8.68, 33.27], [0.78, 10.25, 32.22], [-0.72, 11.15, 31.24], [0.13, 8.74, 30.61], [-1.51, 9.43, 29.58], [-0.45, 10.95, 28.71], [-0.02, 8.59, 27.91], [0.81, 10.27, 27.1], [-0.65, 10.87, 25.94], [-3.16, 2.41, 43.66], [-2.37, 3.98, 42.69], [-3.94, 4.77, 41.74], [-3.16, 2.4, 41.03], [-4.74, 3.17, 40.04], [-3.94, 4.74, 39.02], [-3.15, 2.38, 38.44], [-2.37, 3.95, 37.41], [-3.94, 4.74, 36.36], [-3.15, 2.38, 35.86], [-4.73, 3.17, 34.82], [-3.94, 4.74, 33.77], [-3.15, 2.38, 33.27], [-2.37, 3.95, 32.22], [-3.99, 4.73, 31.18], [-3.03, 2.55, 30.51], [-4.78, 3.15, 29.72], [-4.39, 4.72, 28.59], [-2.87, 2.49, 27.67], [-2.5, 3.87, 26.34], [-4.36, 4.65, 25.79], [1.56, 3.98, 43.66], [2.35, 5.55, 42.69], [0.78, 6.34, 41.74], [1.57, 3.98, 41.03], [-0.02, 4.75, 40.04], [0.79, 6.32, 39.02], [1.57, 3.95, 38.44], [2.36, 5.53, 37.41], [0.78, 6.31, 36.36], [1.57, 3.95, 35.86], [-0.01, 4.74, 34.82], [0.78, 6.31, 33.77], [1.57, 3.95, 33.27], [2.36, 5.53, 32.22], [0.73, 6.3, 31.18], [1.71, 4.11, 30.51], [-0.04, 4.72, 29.76], [0.32, 6.26, 28.59], [1.96, 4.01, 27.55], [2.36, 5.55, 26.35], [0.44, 6.09, 25.87], [3.14, 7.13, 43.66], [3.93, 8.7, 42.69], [2.36, 9.49, 41.74], [3.14, 7.12, 41.03], [1.56, 7.9, 40.04], [2.36, 9.46, 39.02], [3.15, 7.1, 38.44], [3.93, 8.68, 37.41], [2.35, 9.46, 36.36], [3.14, 7.1, 35.86], [1.57, 7.89, 34.82], [2.36, 9.46, 33.77], [3.14, 7.1, 33.27], [3.93, 8.68, 32.22], [2.5, 9.72, 31.25], [3.03, 7.14, 30.58], [1.43, 7.72, 29.44], [2.31, 9.43, 28.67], [2.74, 6.95, 27.69], [3.75, 8.64, 27.05], [2.25, 9.43, 25.99], [-0.01, 0.83, 43.66], [0.78, 2.4, 42.69], [-0.79, 3.19, 41.74], [-0.01, 0.83, 41.03], [-1.59, 1.6, 40.04], [-0.79, 3.17, 39.02], [0.0, 0.8, 38.44], [0.78, 2.38, 37.41], [-0.79, 3.17, 36.36], [-0.0, 0.81, 35.86], [-1.58, 1.59, 34.82], [-0.79, 3.17, 33.77], [-0.0, 0.8, 33.27], [0.78, 2.38, 32.22], [-0.72, 3.28, 31.24], [0.13, 0.91, 30.6], [-1.5, 1.58, 29.56], [-0.45, 3.15, 28.67], [-0.13, 0.83, 27.9], [0.78, 2.46, 27.02], [-0.57, 3.39, 25.9]], "largest_force_eV_per_A": 0.05}, "run_times": ["structure search with the learned potential PET-MAD and D3 (249 atoms): 687 s on 16 vCPUs (AMD EPYC).", "r²SCAN+rVV10 potentials and edges of a bulk crystal in our DFT code, 2 runs (2 to 6 atoms): 4 to 7 s each on 16 vCPUs (AMD EPYC).", "HSE06 band edges of a bulk crystal in our DFT code, 2 runs (2 to 6 atoms): 7 s each on 16 vCPUs (AMD EPYC).", "r²SCAN+rVV10 relaxation of a slab in our DFT code, 4 runs (60 to 249 atoms): 61 to 3,941 s each on 16 vCPUs (AMD EPYC, Intel Xeon).", "r²SCAN+rVV10 single point of a slab in our DFT code, 3 runs (60 to 249 atoms): 18 to 357 s each on 16 vCPUs (AMD EPYC)."]}